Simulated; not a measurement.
{"reaction": "TiCl4 + SiH3 → TiCl3 + SiH3Cl", "what": "Abstraction in the gas: SiH3 takes Cl from Ti.", "about": "One reaction of two uncharged molecules in the gas. The first is a precursor for atomic layer or chemical vapour deposition, a fragment of one or the product of its earlier exchanges, and the other a co-reactant, etchant, by-product or radical that it may meet. Such reactions run where doses overlap, and are only analogues of those on a surface. The reaction was listed by rule, so the same pair may react faster in another way, and its molecules may never have been made. Each is taken as a monomer, though some, such as BH3 and many of Al's, dimerise. Formulas show which atoms are joined, and no multiple bonds.", "method": {"program": "PySCF 2.15.1, in Gaussian basis sets with density fitting. Elements beyond Kr have scalar-relativistic core potentials, and lighter ones no relativity.", "search": "The learned potential OrbMol-v2 searched each molecule's shapes, conformers and spins. It sought the path from random guesses with the bonds half made, and by drawing the free molecules together, and followed each saddle down on both sides. Isomers of one complex are taken to interconvert freely.", "structures": "The lowest few forms of each molecule and the lowest path's saddles were relaxed in ωB97X-D3(BJ), in def2-TZVP with def2-SVP on C and H. So were that path's intermediates, and the reactants' complex and the deepest one where the potential binds them by over 34 kJ/mol, in one whole spin. That functional also gave the harmonic vibrations (by finite differences), the dipoles, the Mayer bond orders and the Hirshfeld charges, whose free atoms are spherical, spin-restricted Hartree–Fock ones.", "energies": "Single points on those structures in def2-TZVPD, with no counterpoise correction. ωB97M-V is the main method, and each molecule has the spin that is lowest in it. Open shells are unrestricted, and so is a singlet saddle, pair's complex or molecule with a partly filled d shell, where ωB97X-D3(BJ) finds that lower. Those states were tested for stability only in that functional, from which the others start. The d⁰ molecules of Cr, Ru and Os were tested too, unless a doubt says otherwise, but are taken as open shells only where all four functionals prefer that by 8 kJ/mol or more, since exact exchange favours it. Other singlet molecules are restricted and untested. r²SCAN has no exact exchange, and usually puts barriers too low. Spin–orbit coupling is left out, but for the levels of free O, OH and halogen atoms, which are from separate first-order PBE0 runs in our DFT code.", "CCSD(T)": "On restricted Hartree–Fock orbitals with a frozen core, in def2-TZVPP, plus MP2's change on going to def2-QZVPP. It isn't extrapolated to a complete basis. Transition metals' outer s and p shells, and the d shells of Ga to Br and In to I, are correlated in these valence bases with no counterpoise correction, which overbinds their saddles and complexes (by up to 26 kJ/mol, or 39%, in a few tests in MP2).", "thermal_terms": "Ideal gases at 1 bar, of rigid rotors with unscaled harmonic vibrations, each in one conformer. The entropy of modes under about 100 cm⁻¹ is damped by Grimme's formula. All the methods share these terms.", "rates": "Transition-state theory from the free reactants over each saddle, with Eckart's tunnelling. That is in series with their meeting, as hard spheres 5 Å across, and with the products' parting, by detailed balance with such a meeting (or for a single product, with its falling apart at kT/h). They're forward rates, in the limit of high pressure, with any complex in a steady state. An error of 10 kJ/mol changes one eightfold at 300 °C. The shared entropies' error can be tenfold too, and isn't in the spread."}, "known_errors": ["Against measurements on small molecules, ωB97M-V missed three of our five marks. Its reaction enthalpies are off by 7 kJ/mol on average (8%) in 27 cases with no transition metal, which passed, and by 20 (24%) in 14 with one, which missed. Its 16 rates of abstraction are off threefold on average, which passed. Its 12 other rates are off twentyfold, and their changes between like cases by 106%, which missed. The worst are its only two of transition metals: Ti(NMe2)4 with NH3 is ten million times too slow, for no known reason, and Fe(CO)4 with H2, which changes spin, 20,000 times too fast. Its 20 activation energies are off by 7 kJ/mol (42%), which missed. In that order CCSD(T), which lacks that Ti case, is off by 6%, 16%, elevenfold, eightfold and 21%. Four more cases have no calculated rate. Nearly all the rates are of silanes and germanes, and none is of Mo, W, Ru, Rh or Ir, nor of an exchange between centres, a silylation, an addition to an oxo or a transfer of O.", "In 47 random cases with a rate, most of them small, a separate search from other random starts gave one over ten times higher in 1 (2%), by 300,000 times, and over ten times lower in 2.", "DFT refines only the potential's lowest saddle for a stage, unless that fails. "], "molecules": {"TiCl4": {"spin": "singlet", "reacting_bonds": ["Ti–Cl 2.16 Å, order 1.20"], "dipole_D": 0.0, "symmetry_number": 12}, "SiH3": {"spin": "doublet", "dipole_D": 0.01, "symmetry_number": 3}, "TiCl3": {"spin": "doublet", "dipole_D": 0.0, "symmetry_number": 6}, "SiH3Cl": {"spin": "singlet", "reacting_bonds": ["Si–Cl 2.05 Å, order 1.13"], "charges_e": ["Si +0.34"], "dipole_D": 1.34, "symmetry_number": 3}}, "reaction_enthalpy_at_298_K_kJ_mol": {"ωB97M-V": -115.8, "PW6B95-D3(BJ)": -93.6, "PBE0-D3(BJ)": -82.1, "r²SCAN-D4": -43.6, "CCSD(T)": -80.9, "range": "72.2 kJ/mol, 87% of their mean size", "signs": "agree"}, "of_which_zero_point_kJ_mol": 7.8, "reaction_entropy_at_298_K_J_mol_K": 16.9, "ωB97M-V_reaction_free_energy_at_1_bar_kJ_mol": {"100 °C": -122.0, "200 °C": -123.2, "300 °C": -124.3, "400 °C": -125.3}, "paths": [{"whole_spin": "doublet", "tries": 64, "path": "The lowest found. A lower one may exist.", "stages": [{"no_barrier": "On the potential the free reactants can fall together into the products' complex with no barrier. ωB97X-D3(BJ) single points at 15 places on that approach, from +2 to -178 kJ/mol over those molecules in their lowest spins, show none over 4 kJ/mol, though one between two of them wouldn't show, and that functional and basis tend to bind more than ωB97M-V does."}], "lowest_complexes_found": [{"what": "the products' complex", "enthalpy_over_the_free_reactants_at_298_K_kJ_mol": {"ωB97M-V": -158.6, "PW6B95-D3(BJ)": -134.6, "PBE0-D3(BJ)": -122.8, "r²SCAN-D4": -74.7, "range": "83.9 kJ/mol, 68% of their mean size", "signs": "agree"}, "entropy_at_298_K_J_mol_K": -118.2, "parting": ["Ti–Cl 2.48 Å, order 0.44"], "forming": ["Si–Cl 2.13 Å, order 0.88"], "charge_on_the_first_reactants_atoms_e": -0.23, "spin_on_them": 0.99}, {"what": "the reactants' complex", "enthalpy_over_the_free_reactants_at_298_K_kJ_mol": {"ωB97M-V": -2.8, "PW6B95-D3(BJ)": -6.8, "PBE0-D3(BJ)": -5.1, "r²SCAN-D4": -1.5, "range": "5.3 kJ/mol, of values near zero", "signs": "too near zero to tell"}, "entropy_at_298_K_J_mol_K": -94.9, "parting": ["Ti–Cl 2.16 Å, order 1.17"], "forming": ["Si–Cl 3.56 Å, order 0.00"], "charge_on_the_first_reactants_atoms_e": 0.03, "spin_on_them": 0.02}]}], "rates": {"no_saddle": "The methods enter only by the reaction's free energy, so their agreement says nothing of the rate's error.", "°C": [100, 200, 300, 400], "log10_rate_constant_cm3_per_molecule_and_s": {"hard spheres": [-9.4, -9.3, -9.3, -9.2]}, "ωB97M-V_log10_chance_per_collision": [0.0, 0.0, 0.0, 0.0], "ωB97M-V_limited_at_300_°C_by": "the reactants' meeting, so this is only a ceiling, and the need to line up can make the real rate far lower"}, "run_times": ["search over shapes, conformers and spins, with the learned potential OrbMol-v2, 4 runs (4 to 5 atoms): 11 to 18 s each on 4 vCPUs (AMD EPYC, Intel Xeon).", "ωB97X-D3(BJ) relaxations and vibrations, and single points in four functionals, in PySCF (5 atoms): 186 s on 8 vCPUs (AMD EPYC).", "ωB97X-D3(BJ) relaxations and vibrations, and single points in four functionals, in PySCF, 2 runs (4 to 5 atoms): 22 to 37 s each on 4 vCPUs (AMD EPYC).", "ωB97X-D3(BJ) relaxations and vibrations, and single points in four functionals, in PySCF (4 atoms): 336 s on 16 vCPUs (AMD EPYC).", "search for a reaction's path, with the learned potential OrbMol-v2 (9 atoms): 103 s on 16 vCPUs (AMD EPYC).", "ωB97X-D3(BJ) single points along a path, in PySCF (9 atoms): 1,332 s on 8 vCPUs (AMD EPYC).", "ωB97X-D3(BJ) relaxation of a complex, its vibrations, and single points in four functionals, in PySCF, 2 runs (9 atoms): 907 to 1,311 s each on 8 vCPUs (AMD EPYC).", "CCSD(T) in a triple-zeta basis, and MP2 in that and a quadruple-zeta one, in PySCF, 2 runs (4 to 5 atoms): 423 to 815 s each on 8 vCPUs (AMD EPYC).", "CCSD(T) in a triple-zeta basis, and MP2 in that and a quadruple-zeta one, in PySCF, 2 runs (4 to 5 atoms): 16 to 24 s each on 4 vCPUs (AMD EPYC)."]}